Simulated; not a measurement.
{"series": "Crystals in P-62m with 3 Hf, 3 Os and 1+2 X in the primitive cell (further candidates)", "what_changes": "the element X, and at times its site or the structure's type", "about": "These values are gathered from the members' own records, and the series may have further members that aren't given here. A pair of members is compared in the methods that have both. The methods disagree on it if two put it in opposite orders, each by more than any stated margin, and it's otherwise too close to tell if one is within that margin. Signs are counted likewise. A percentage is null where the mean size is within the margin. Agreement between methods doesn't show that they're right.", "quantities": [{"quantity": "the mean ρλ at 295 K, in 1e-16 Ω m²", "methods_and_checks": ["Plane-wave PAW DFT, on perfect crystals, each at its functional's own 0 K lattice."], "members": [{"member": "HfOsSi (space group P-62m)", "note": "In r²SCAN, PBEsol, RPBE and r²SCAN with spin–orbit coupling the program warned that its phonons hadn't converged with their meshes. Its lattice has imaginary harmonic phonons at 295 K in r²SCAN, PBEsol, RPBE and r²SCAN with spin–orbit coupling, of up to 11i meV. Whether the real crystal keeps this structure wasn't calculated. In HSE06 the program warned of a possible lower state, with a gap or unpaired spins, though true metals can get that warning too. A search of the primitive cell found none.", "r²SCAN": 14.7, "PBEsol": 14.3, "RPBE": 15.1, "r²SCAN with spin–orbit coupling": 14.9, "LAK": 14.7, "TASK": 15.1, "HSE06": 15.5}, {"member": "HfOsP (space group P-62m)", "note": "In r²SCAN and RPBE the program warned that its phonons hadn't converged with their meshes. Its lattice has imaginary harmonic phonons at 295 K in r²SCAN, PBEsol, RPBE and r²SCAN with spin–orbit coupling, of up to 8.1i meV. Whether the real crystal keeps this structure wasn't calculated. In HSE06 the program warned of a possible lower state, with a gap or unpaired spins, though true metals can get that warning too. A search of the primitive cell found none.", "r²SCAN": 15.9, "PBEsol": 15.4, "RPBE": 16.0, "r²SCAN with spin–orbit coupling": 18.9, "LAK": 16.3, "TASK": 16.3, "HSE06": 17.6}, {"member": "HfOsGe (space group P-62m)", "note": "In r²SCAN, PBEsol and RPBE the program warned that its phonons hadn't converged with their meshes. Its lattice has imaginary harmonic phonons at 295 K in r²SCAN, PBEsol and RPBE, of up to 10i meV. Whether the real crystal keeps this structure wasn't calculated. In HSE06 the program warned of a possible lower state, with a gap or unpaired spins, though true metals can get that warning too. A search of the primitive cell found none.", "r²SCAN": 16.0, "PBEsol": 15.7, "RPBE": 16.4, "r²SCAN with spin–orbit coupling": 16.2, "LAK": 16.1, "TASK": 16.1, "HSE06": 16.6}], "agreement": {"margin": 0.05, "all methods": {"on_each_member's_sign": {"agree": 3, "disagree": 0}, "on_each_pair's_order": {"agree": 2, "disagree": 1}}, "PBEsol against r²SCAN": {"on_each_member's_sign": {"agree": 3, "disagree": 0}, "on_each_pair's_order": {"agree": 3, "disagree": 0}, "mean_difference": -0.4, "mean_absolute_difference_as_percent_of_the_mean_size": 2.6, "mean_absolute_difference_in_changes_between_members_as_percent_of_their_mean_size": 15.4}, "RPBE against r²SCAN": {"on_each_member's_sign": {"agree": 3, "disagree": 0}, "on_each_pair's_order": {"agree": 3, "disagree": 0}, "mean_difference": 0.3, "mean_absolute_difference_as_percent_of_the_mean_size": 1.9, "mean_absolute_difference_in_changes_between_members_as_percent_of_their_mean_size": 23.1}, "r²SCAN with spin–orbit coupling against r²SCAN": {"on_each_member's_sign": {"agree": 3, "disagree": 0}, "on_each_pair's_order": {"agree": 2, "disagree": 1}, "mean_difference": 1.13, "mean_absolute_difference_as_percent_of_the_mean_size": 7.3, "mean_absolute_difference_in_changes_between_members_as_percent_of_their_mean_size": 215.4}, "LAK against r²SCAN": {"on_each_member's_sign": {"agree": 3, "disagree": 0}, "on_each_pair's_order": {"agree": 2, "disagree": 1}, "mean_difference": 0.167, "mean_absolute_difference_as_percent_of_the_mean_size": 1.1, "mean_absolute_difference_in_changes_between_members_as_percent_of_their_mean_size": 30.8}, "TASK against r²SCAN": {"on_each_member's_sign": {"agree": 3, "disagree": 0}, "on_each_pair's_order": {"agree": 2, "disagree": 1}, "mean_difference": 0.3, "mean_absolute_difference_as_percent_of_the_mean_size": 1.9, "mean_absolute_difference_in_changes_between_members_as_percent_of_their_mean_size": 23.1}, "HSE06 against r²SCAN": {"on_each_member's_sign": {"agree": 3, "disagree": 0}, "on_each_pair's_order": {"agree": 2, "disagree": 1}, "mean_difference": 1.03, "mean_absolute_difference_as_percent_of_the_mean_size": 6.7, "mean_absolute_difference_in_changes_between_members_as_percent_of_their_mean_size": 84.6}}}]}